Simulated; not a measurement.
{"material": "Fd-3m Ca₂Ta₂O₇(110) on Fdd2 Au₂O₃(010)", "family": "junctions of semiconductors and insulators", "design": {"substrate": "Au2O3", "film": "Ca2Ta2O7", "fit": 1}, "method": "One abrupt interface between two stoichiometric slabs in vacuum, at 0 K, with the film strained to the substrate. Indices are on the axes of each space group's standard setting. Each crystal was relaxed beforehand in r²SCAN+rVV10 in VASP. The learned potential PET-MAD ranked its faces and endings, and with D3 chose the arrangement, and but for magnetic metals and some other magnets set the film's thinning and inner displacements and each slab's far face, which DFT holds as they are. r²SCAN+rVV10 in our DFT code (PAW, 480 eV, dipole correction) relaxed up to 6 Å on each side of the interface, and the same atoms of each slab alone, for up to three pairs of endings. The values are those of the pair with the highest work of separation less the cost of its two cuts, which is the potential's less what the bare slabs gain in DFT. Band edges are those of the unstrained bulk crystals in HSE06, plus any spin–orbit shift from r²SCAN in VASP, lined up by the atoms' potentials in each slab's middle, and followed to the interface along any field there.", "check_against_measurements": {"summary": "The valence offsets were compared with published measurements on 103 pairs, whatever face was measured, and the conduction offsets on 40, many of them derived from measured gaps. They were 0.91 and 0.93 eV off (root mean square). Half of the valence offsets were within 0.38 eV, but 19 missed by over 1 eV, and the worst by 3.9 eV. Sorted afterwards, those with a face that is said to be made neutral by a partly filled plane, or with a warning of a field, did no better than predicting no change, and those with a gap of over 6 eV were about 1.2 eV off. The work and the dipole are unchecked. About a fifth of the library was added after this comparison: most of its magnets, ordered alloys and semimetals, every crystal of over 24 atoms, and those with Pr, Nd or a noble gas.", "properties": {"valence offset": {"bar": "missed, with a mean error in a change of 0.92 eV, against a bar of 0.35 and 1.76 for predicting no change", "least_change_taken_as_resolved": "0.95 eV"}, "conduction offset": {"bar": "missed, with a mean error in a change of 0.70 eV, against a bar of 0.35 and 1.42 for predicting no change", "least_change_taken_as_resolved": "0.95 eV"}}}, "known_limit": "Our DFT code often warns that a k-mesh, which is shifted off Γ, lacks the crystal's symmetry. For 107 bulk crystals with that warning, the HSE06 gaps were within 0.1 eV of VASP's. Its effect on the slabs is untested.", "warnings": ["Nothing tests how far the two crystals would react in time, or whether this interface could be grown. Other faces, endings or oxygen contents can give very different values."], "caution": "Some of these results are doubtful; see the notes after them.", "substrate": {"formula": "Au2O3", "space_group": "Fdd2", "lattice_lengths_A": [10.542, 12.862, 3.847], "face": "(010)", "cells_in_the_ending": 1, "outer_planes_before_relaxing": "O, Au at 0.5 Å, O at 1.1 Å, Au at 1.6 Å", "on_the_relaxed_bare_face": "each element's outermost atom lies at a depth of 0.0 Å for O and 0.5 Å for Au", "hse06_gap_eV": 2.5, "r2scan_rvv10_gap_without_spin_orbit_coupling_eV": 1.28, "spin_orbit_coupling_included": true, "bare_ionisation_energy_eV": 7.57, "bare_electron_affinity_eV": 5.06}, "film": {"formula": "Ca2Ta2O7", "space_group": "Fd-3m", "lattice_lengths_A": [10.412, 10.412, 10.412], "face": "(110)", "cells_in_the_ending": 1, "outer_planes_before_relaxing": "O₂, CaTa at 0.4 Å, O₂ at 0.8 Å, Ca₂Ta₂O₆ at 2.3 Å (the cut goes through a plane of O₄, and leaves it partly filled, with O₂)", "on_the_relaxed_bare_face": "each element's outermost atom lies at a depth of 0.0 Å for O, 0.6 Å for Ta and 0.7 Å for Ca", "note": "The lattice lengths are the unstrained crystal's, and the bare levels the strained film's.", "hse06_gap_eV": 3.71, "r2scan_rvv10_gap_without_spin_orbit_coupling_eV": 2.78, "spin_orbit_coupling_included": true, "bare_ionisation_energy_eV": 6.3, "bare_electron_affinity_eV": 2.59}, "fit": "1 cell of Ca₂Ta₂O₇(110) on 4 of Au₂O₃(010), with [1-10] along [001], in 81.1 Å² and 250 atoms; the film is strained by +4.5% and +1.2% in the plane and −1.3% along its normal", "values": {"valence_offset_eV": 0.68, "conduction_offset_eV": 1.89, "work_of_separation_J_per_m2": 1.5, "shortest_distance_across_A": 1.98, "interface_dipole_eV": -0.58, "alignment": "staggered (type II), with the lower conduction edge in Au₂O₃ and the higher valence edge in Ca₂Ta₂O₇"}, "standard_errors": {}, "definitions": {"valence_offset_eV": "The film's valence edge less the substrate's.", "conduction_offset_eV": "The film's conduction edge less the substrate's.", "work_of_separation_J_per_m2": "The energy to part the interface into two relaxed slabs, with the film still strained.", "shortest_distance_across_A": "The shortest distance between an atom of the substrate and one of the film.", "interface_dipole_eV": "How far joining raises the film's levels against the substrate's, from where a common vacuum level puts them."}, "search": ["the learned potential PET-MAD, with D3's dispersion, relaxed 32 placings, and has a work of separation of 1.62 J/m² for this one", "Au₂O₃ ends, before relaxing and in one cell of its face, in O, Au at 0.5 Å, O at 1.1 Å, Au at 1.6 Å", "Ca₂Ta₂O₇ ends, before relaxing and in one cell of its face, in O₂, CaTa at 0.4 Å, O₂ at 0.8 Å, Ca₂Ta₂O₆ at 2.3 Å (the cut goes through a plane of O₄, and leaves it partly filled, with O₂)"], "other_endings": [], "bonding": "shortest distance across 1.98 Å (O–Au, the film's atom first); contacts within 1.17 times their covalent radii and 0.7 Å of both atoms' shortest: O–Au 2.5 per nm² at 1.98–2.05 Å, Ta–O 2.5 per nm² at 2.12–2.16 Å, Ca–O 2.5 per nm² at 2.42–2.46 Å", "structure": {"cell_A": [[-7.694, 0.0, 0.0], [0.0, -10.542, 0.0], [0.0, 0.0, 56.0]], "symbols": "O Au O Au O O Au O Au O O Au O Au O O Au O Au O O Au O Au O O Au O Au O O Au O Au O O Au O Au O O Au O Au O O Au O Au O O Au O Au O O Au O Au O O Au O Au O O Au O Au O O Au O Au O O Au O Au O O Au O Au O O Au O Au O O Au O Au O O Au O Au O O Au O Au O O Au O Au O O Au O Au O O Au O Au O O Au O Au O O Au O Au O O Au O Au O O Au O Au O O O Ca Ta O O Ca Ca Ta Ta O O O O O O O O O O Ca Ca Ta Ta O O O O Ca Ca Ta Ta O O O O O O O O O O Ca Ca Ta Ta O O O O Ca Ca Ta Ta O O O O O O O O O O Ca Ca Ta Ta O O O O Ca Ca Ta Ta O O O O O O O O O O Ca Ca Ta Ta O O O O Ca Ca Ta Ta O O O O O O O O Ca Ta O O", "substrate_atoms": 140, "positions_from_the_learned_potential_A": [[-6.6, -2.61, 7.39], [-5.21, -3.88, 7.9], [-3.85, -5.28, 8.17], [-6.93, -1.42, 8.91], [-4.44, -2.82, 9.53], [-7.24, -0.18, 10.54], [-3.89, -4.04, 11.03], [-6.49, -2.64, 11.61], [-3.87, -1.23, 12.19], [-3.36, -5.08, 12.66], [-4.33, -2.44, 13.76], [-2.91, -3.87, 14.23], [-5.51, -5.27, 14.82], [-4.83, -1.4, 15.41], [-6.25, -2.83, 15.88], [-5.29, -0.19, 16.98], [-5.79, -4.04, 17.45], [-4.55, -2.64, 18.04], [-5.79, -1.23, 18.62], [-5.29, -5.08, 19.09], [-6.25, -2.44, 20.19], [-4.83, -3.87, 20.66], [-3.59, -5.27, 21.25], [-6.75, -1.4, 21.84], [-4.33, -2.83, 22.31], [-7.21, -0.19, 23.41], [-3.88, -4.02, 23.91], [-6.47, -2.64, 24.48], [-3.9, -1.22, 25.09], [-3.37, -5.06, 25.56], [-4.38, -2.39, 26.7], [-2.99, -3.86, 27.22], [-5.59, -5.22, 27.93], [-5.14, -1.39, 28.29], [-6.44, -2.79, 28.77], [-2.75, -2.61, 7.39], [-1.36, -3.88, 7.9], [-0.0, -5.28, 8.17], [-3.08, -1.42, 8.91], [-0.6, -2.82, 9.53], [-3.39, -0.18, 10.54], [-0.05, -4.04, 11.03], [-2.64, -2.64, 11.61], [-0.03, -1.23, 12.19], [-7.21, -5.08, 12.66], [-0.48, -2.44, 13.76], [-6.75, -3.87, 14.23], [-1.66, -5.27, 14.82], [-0.98, -1.4, 15.41], [-2.4, -2.83, 15.88], [-1.44, -0.19, 16.98], [-1.94, -4.04, 17.45], [-0.7, -2.64, 18.04], [-1.94, -1.23, 18.62], [-1.44, -5.08, 19.09], [-2.4, -2.44, 20.19], [-0.98, -3.87, 20.66], [-7.43, -5.27, 21.25], [-2.91, -1.4, 21.84], [-0.48, -2.83, 22.31], [-3.36, -0.19, 23.41], [-0.02, -4.04, 23.89], [-2.65, -2.62, 24.52], [-0.05, -1.26, 25.04], [-7.2, -5.08, 25.53], [-0.55, -2.49, 26.58], [-6.83, -3.88, 27.18], [-1.75, -5.26, 27.85], [-1.15, -1.5, 28.23], [-2.5, -2.8, 28.81], [-4.68, -7.88, 7.39], [-3.28, -9.15, 7.9], [-1.93, -0.0, 8.17], [-5.01, -6.69, 8.91], [-2.52, -8.09, 9.53], [-5.31, -5.45, 10.54], [-1.97, -9.31, 11.03], [-4.56, -7.91, 11.61], [-1.95, -6.51, 12.19], [-1.44, -10.35, 12.66], [-2.4, -7.71, 13.76], [-0.98, -9.14, 14.23], [-3.59, 0.0, 14.82], [-2.91, -6.67, 15.41], [-4.33, -8.1, 15.88], [-3.36, -5.46, 16.98], [-3.87, -9.31, 17.45], [-2.62, -7.91, 18.04], [-3.87, -6.51, 18.62], [-3.36, -10.35, 19.09], [-4.33, -7.71, 20.19], [-2.91, -9.14, 20.66], [-1.66, 0.0, 21.25], [-4.83, -6.67, 21.84], [-2.4, -8.1, 22.31], [-5.29, -5.46, 23.41], [-1.96, -9.31, 23.86], [-4.54, -7.9, 24.45], [-1.95, -6.49, 25.04], [-1.5, -10.39, 25.48], [-2.43, -7.72, 26.55], [-1.04, -9.15, 27.01], [-3.77, -10.51, 27.93], [-3.08, -6.65, 28.2], [-4.43, -8.01, 28.7], [-0.83, -7.88, 7.39], [-7.13, -9.15, 7.9], [-5.77, -0.0, 8.17], [-1.16, -6.69, 8.91], [-6.37, -8.09, 9.53], [-1.47, -5.45, 10.54], [-5.82, -9.31, 11.03], [-0.72, -7.91, 11.61], [-5.8, -6.51, 12.19], [-5.29, -10.35, 12.66], [-6.25, -7.71, 13.76], [-4.83, -9.14, 14.23], [-7.43, 0.0, 14.82], [-6.75, -6.67, 15.41], [-0.48, -8.1, 15.88], [-7.21, -5.46, 16.98], [-0.02, -9.31, 17.45], [-6.47, -7.91, 18.04], [-0.02, -6.51, 18.62], [-7.21, -10.35, 19.09], [-0.48, -7.71, 20.19], [-6.75, -9.14, 20.66], [-5.51, 0.0, 21.25], [-0.98, -6.67, 21.84], [-6.25, -8.1, 22.31], [-1.44, -5.46, 23.41], [-5.79, -9.31, 23.88], [-0.71, -7.9, 24.45], [-5.79, -6.5, 25.03], [-5.32, -10.34, 25.54], [-6.27, -7.7, 26.55], [-4.89, -9.1, 27.12], [-7.57, -10.51, 27.88], [-6.84, -6.67, 28.22], [-0.44, -8.18, 28.6], [-6.27, -0.37, 48.61], [-1.58, -0.37, 48.61], [-3.9, -9.92, 48.02], [-0.07, -9.99, 48.12], [-1.49, -8.36, 47.82], [-6.35, -8.36, 47.82], [-2.03, -2.1, 46.41], [-5.81, -2.09, 46.42], [-1.92, -7.49, 46.21], [-5.92, -7.49, 46.22], [-3.92, -0.67, 46.35], [-0.07, -3.04, 46.13], [-0.08, -6.74, 46.14], [-3.92, -7.93, 46.47], [-0.08, -10.53, 46.32], [-3.92, -3.68, 46.35], [-1.6, -8.71, 44.85], [-2.49, -5.91, 45.21], [-5.35, -5.91, 45.22], [-6.24, -8.71, 44.86], [-0.07, -4.66, 44.63], [-3.92, -10.09, 44.42], [-0.07, -10.13, 44.45], [-3.92, -4.59, 44.77], [-6.29, -0.74, 44.13], [-5.4, -3.37, 44.11], [-2.45, -3.37, 44.11], [-1.56, -0.74, 44.13], [-5.85, -7.38, 42.72], [-2.0, -7.37, 42.72], [-5.84, -2.1, 42.72], [-2.0, -2.1, 42.72], [-0.07, -6.09, 42.72], [-3.92, -8.66, 42.72], [-3.92, -1.43, 42.72], [-0.07, -2.78, 42.72], [-3.92, -5.45, 42.72], [-0.07, -9.3, 42.72], [-5.37, -3.42, 41.32], [-6.32, -0.78, 41.32], [-1.53, -0.78, 41.32], [-2.47, -3.43, 41.32], [-3.92, -10.01, 40.91], [-0.07, -4.74, 40.9], [-3.92, -4.74, 40.9], [-0.08, -10.01, 40.9], [-2.47, -6.05, 40.49], [-1.53, -8.7, 40.49], [-6.32, -8.7, 40.48], [-5.37, -6.05, 40.49], [-2.0, -2.1, 39.09], [-5.84, -2.1, 39.09], [-2.0, -7.37, 39.09], [-5.84, -7.38, 39.09], [-3.92, -0.82, 39.09], [-0.07, -3.39, 39.09], [-0.07, -6.7, 39.09], [-3.92, -8.05, 39.09], [-0.07, -0.18, 39.09], [-3.92, -4.03, 39.09], [-1.53, -8.7, 37.69], [-2.47, -6.05, 37.69], [-5.37, -6.05, 37.69], [-6.32, -8.7, 37.69], [-0.07, -4.74, 37.27], [-3.92, -10.01, 37.27], [-0.07, -10.01, 37.27], [-3.92, -4.74, 37.27], [-6.32, -0.78, 36.85], [-5.37, -3.42, 36.85], [-2.47, -3.42, 36.85], [-1.53, -0.78, 36.85], [-5.83, -7.31, 35.57], [-2.07, -7.26, 35.55], [-5.7, -2.09, 35.48], [-1.87, -2.19, 35.47], [-0.09, -6.05, 35.46], [-3.92, -8.62, 35.53], [-3.92, -1.36, 35.49], [-0.07, -2.8, 35.5], [-3.93, -5.38, 35.45], [-0.03, -9.31, 35.48], [-5.41, -3.37, 34.08], [-6.3, -0.79, 34.07], [-1.52, -0.77, 34.07], [-2.49, -3.36, 34.08], [-3.85, -10.08, 33.79], [-0.0, -4.64, 33.56], [-3.93, -4.55, 33.42], [-0.05, -10.17, 33.7], [-2.54, -5.91, 33.08], [-1.61, -8.68, 33.51], [-6.19, -8.67, 33.47], [-5.43, -5.87, 33.08], [-2.12, -2.22, 31.51], [-5.8, -2.08, 31.65], [-1.84, -7.47, 32.14], [-5.82, -7.48, 32.13], [-3.87, -0.7, 31.89], [-0.1, -3.0, 32.08], [-0.09, -6.72, 32.11], [-3.95, -7.9, 31.88], [-7.64, -10.3, 31.83], [-3.97, -3.74, 31.8], [-1.63, -8.58, 30.66], [-6.41, -8.31, 30.52], [-3.7, -9.77, 30.22], [-7.63, -9.74, 29.91], [-6.01, -0.35, 29.81], [-1.5, -0.47, 29.87]], "relaxed_positions_A": [[-6.6, -2.61, 7.39], [-5.21, -3.88, 7.9], [-3.85, -5.28, 8.17], [-6.93, -1.42, 8.91], [-4.44, -2.82, 9.53], [-7.24, -0.18, 10.54], [-3.89, -4.04, 11.03], [-6.49, -2.64, 11.61], [-3.87, -1.23, 12.19], [-3.36, -5.08, 12.66], [-4.33, -2.44, 13.76], [-2.91, -3.87, 14.23], [-5.51, -5.27, 14.82], [-4.83, -1.4, 15.41], [-6.25, -2.83, 15.88], [-5.29, -0.19, 16.98], [-5.79, -4.04, 17.45], [-4.55, -2.64, 18.04], [-5.79, -1.23, 18.62], [-5.29, -5.08, 19.09], [-6.25, -2.44, 20.19], [-4.83, -3.87, 20.66], [-3.59, -5.27, 21.25], [-6.75, -1.4, 21.84], [-4.33, -2.83, 22.31], [-7.21, -0.19, 23.41], [-3.88, -4.02, 23.9], [-6.48, -2.64, 24.46], [-3.89, -1.22, 25.09], [-3.35, -5.05, 25.55], [-4.35, -2.4, 26.69], [-2.97, -3.85, 27.2], [-5.59, -5.26, 27.86], [-5.15, -1.4, 28.27], [-6.42, -2.82, 28.75], [-2.75, -2.61, 7.39], [-1.36, -3.88, 7.9], [-0.0, -5.28, 8.17], [-3.08, -1.42, 8.91], [-0.6, -2.82, 9.53], [-3.39, -0.18, 10.54], [-0.05, -4.04, 11.03], [-2.64, -2.64, 11.61], [-0.03, -1.23, 12.19], [-7.21, -5.08, 12.66], [-0.48, -2.44, 13.76], [-6.75, -3.87, 14.23], [-1.66, -5.27, 14.82], [-0.98, -1.4, 15.41], [-2.4, -2.83, 15.88], [-1.44, -0.19, 16.98], [-1.94, -4.04, 17.45], [-0.7, -2.64, 18.04], [-1.94, -1.23, 18.62], [-1.44, -5.08, 19.09], [-2.4, -2.44, 20.19], [-0.98, -3.87, 20.66], [-7.43, -5.27, 21.25], [-2.91, -1.4, 21.84], [-0.48, -2.83, 22.31], [-3.36, -0.19, 23.41], [-0.02, -4.04, 23.88], [-2.66, -2.62, 24.5], [-0.05, -1.26, 25.04], [-7.19, -5.09, 25.52], [-0.52, -2.5, 26.57], [-6.81, -3.89, 27.16], [-1.75, -5.27, 27.81], [-1.15, -1.51, 28.22], [-2.5, -2.81, 28.8], [-4.68, -7.88, 7.39], [-3.28, -9.15, 7.9], [-1.93, -0.0, 8.17], [-5.01, -6.69, 8.91], [-2.52, -8.09, 9.53], [-5.31, -5.45, 10.54], [-1.97, -9.31, 11.03], [-4.56, -7.91, 11.61], [-1.95, -6.51, 12.19], [-1.44, -10.35, 12.66], [-2.4, -7.71, 13.76], [-0.98, -9.14, 14.23], [-3.59, 0.0, 14.82], [-2.91, -6.67, 15.41], [-4.33, -8.1, 15.88], [-3.36, -5.46, 16.98], [-3.87, -9.31, 17.45], [-2.62, -7.91, 18.04], [-3.87, -6.51, 18.62], [-3.36, -10.35, 19.09], [-4.33, -7.71, 20.19], [-2.91, -9.14, 20.66], [-1.66, 0.0, 21.25], [-4.83, -6.67, 21.84], [-2.4, -8.1, 22.31], [-5.29, -5.46, 23.41], [-1.96, -9.31, 23.86], [-4.56, -7.9, 24.44], [-1.96, -6.49, 25.03], [-1.49, -10.39, 25.48], [-2.44, -7.73, 26.52], [-1.07, -9.15, 27.01], [-3.81, -10.5, 27.9], [-3.06, -6.66, 28.19], [-4.45, -7.99, 28.67], [-0.83, -7.88, 7.39], [-7.13, -9.15, 7.9], [-5.77, -0.0, 8.17], [-1.16, -6.69, 8.91], [-6.37, -8.09, 9.53], [-1.47, -5.45, 10.54], [-5.82, -9.31, 11.03], [-0.72, -7.91, 11.61], [-5.8, -6.51, 12.19], [-5.29, -10.35, 12.66], [-6.25, -7.71, 13.76], [-4.83, -9.14, 14.23], [-7.43, 0.0, 14.82], [-6.75, -6.67, 15.41], [-0.48, -8.1, 15.88], [-7.21, -5.46, 16.98], [-0.02, -9.31, 17.45], [-6.47, -7.91, 18.04], [-0.02, -6.51, 18.62], [-7.21, -10.35, 19.09], [-0.48, -7.71, 20.19], [-6.75, -9.14, 20.66], [-5.51, 0.0, 21.25], [-0.98, -6.67, 21.84], [-6.25, -8.1, 22.31], [-1.44, -5.46, 23.41], [-5.8, -9.31, 23.88], [-0.73, -7.9, 24.44], [-5.8, -6.5, 25.01], [-5.31, -10.34, 25.54], [-6.28, -7.71, 26.51], [-4.91, -9.09, 27.11], [-7.59, -10.49, 27.87], [-6.84, -6.7, 28.21], [-0.46, -8.16, 28.6], [-6.27, -0.37, 48.6], [-1.58, -0.36, 48.6], [-3.9, -9.92, 48.01], [-0.07, -9.98, 48.11], [-1.49, -8.36, 47.81], [-6.35, -8.36, 47.81], [-2.03, -2.1, 46.4], [-5.81, -2.09, 46.41], [-1.92, -7.49, 46.2], [-5.92, -7.49, 46.21], [-3.92, -0.67, 46.34], [-0.07, -3.04, 46.12], [-0.08, -6.74, 46.13], [-3.92, -7.93, 46.46], [-0.08, -10.53, 46.31], [-3.92, -3.68, 46.34], [-1.6, -8.71, 44.85], [-2.49, -5.91, 45.21], [-5.35, -5.91, 45.21], [-6.24, -8.71, 44.85], [-0.07, -4.66, 44.62], [-3.92, -10.09, 44.41], [-0.07, -10.13, 44.44], [-3.92, -4.59, 44.76], [-6.29, -0.74, 44.12], [-5.4, -3.37, 44.1], [-2.45, -3.37, 44.1], [-1.56, -0.74, 44.12], [-5.85, -7.37, 42.71], [-2.0, -7.37, 42.71], [-5.84, -2.1, 42.71], [-2.0, -2.1, 42.71], [-0.07, -6.09, 42.71], [-3.92, -8.66, 42.71], [-3.92, -1.42, 42.71], [-0.07, -2.78, 42.71], [-3.92, -5.45, 42.71], [-0.07, -9.29, 42.71], [-5.37, -3.42, 41.31], [-6.32, -0.78, 41.31], [-1.53, -0.78, 41.31], [-2.47, -3.42, 41.31], [-3.92, -10.01, 40.9], [-0.07, -4.74, 40.9], [-3.92, -4.74, 40.9], [-0.08, -10.01, 40.9], [-2.47, -6.05, 40.48], [-1.53, -8.69, 40.48], [-6.32, -8.69, 40.48], [-5.37, -6.05, 40.48], [-2.0, -2.1, 39.08], [-5.84, -2.1, 39.08], [-2.0, -7.37, 39.08], [-5.84, -7.37, 39.08], [-3.92, -0.82, 39.08], [-0.07, -3.39, 39.08], [-0.07, -6.7, 39.08], [-3.92, -8.05, 39.08], [-0.07, -0.18, 39.08], [-3.92, -4.02, 39.08], [-1.53, -8.69, 37.68], [-2.47, -6.05, 37.68], [-5.37, -6.05, 37.68], [-6.32, -8.7, 37.68], [-0.07, -4.74, 37.26], [-3.92, -10.01, 37.26], [-0.07, -10.01, 37.26], [-3.92, -4.74, 37.26], [-6.32, -0.78, 36.84], [-5.37, -3.42, 36.85], [-2.47, -3.42, 36.84], [-1.53, -0.78, 36.84], [-5.83, -7.31, 35.57], [-2.07, -7.25, 35.55], [-5.71, -2.09, 35.49], [-1.87, -2.19, 35.47], [-0.09, -6.05, 35.44], [-3.92, -8.61, 35.51], [-3.92, -1.37, 35.48], [-0.07, -2.79, 35.48], [-3.93, -5.36, 35.43], [-0.02, -9.31, 35.46], [-5.42, -3.37, 34.07], [-6.3, -0.79, 34.05], [-1.51, -0.78, 34.05], [-2.49, -3.36, 34.06], [-3.85, -10.07, 33.78], [0.01, -4.66, 33.57], [-3.94, -4.54, 33.4], [-0.05, -10.16, 33.7], [-2.55, -5.91, 33.04], [-1.61, -8.68, 33.49], [-6.19, -8.67, 33.45], [-5.43, -5.86, 33.05], [-2.14, -2.19, 31.54], [-5.79, -2.02, 31.68], [-1.85, -7.47, 32.13], [-5.83, -7.48, 32.11], [-3.87, -0.68, 31.88], [-0.1, -3.0, 32.06], [-0.1, -6.72, 32.11], [-3.95, -7.91, 31.85], [-7.63, -10.32, 31.81], [-3.98, -3.72, 31.78], [-1.63, -8.59, 30.65], [-6.42, -8.31, 30.49], [-3.7, -9.77, 30.2], [-7.65, -9.76, 29.91], [-6.02, -0.36, 29.8], [-1.53, -0.46, 29.85]], "largest_force_eV_per_A": 0.021}, "notes_on_the_results": {"warnings": ["Alone, the slab of Au₂O₃ has states deep in its gap, as a face that isn't fully reconstructed does. Its bare levels, the dipole and the work may therefore be far from a real surface's, and so may the line-up where the crystals hardly bond.", "The slab of Ca₂Ta₂O₇ carries a field, by which its levels are put 0.25 eV higher at the interface than in its middle. The values are less sure for that.", "In the slab of Ca₂Ta₂O₇, the elements' potentials have shifted from the bulk's by amounts that differ by 0.31 eV, and their mean places its edges.", "Ca₂Ta₂O₇'s bare levels, and so the dipole, are those of its partly filled plane, and may be far from a real surface's. So may the line-up, where the crystals hardly bond.", "The joined cell has next to no gap in r²SCAN, so the offsets depend on how the states there are filled."]}, "run_times": ["structure search with the learned potential PET-MAD and D3 (250 atoms): 684 s on 16 vCPUs (Intel Xeon).", "r²SCAN+rVV10 potentials and edges of a bulk crystal in our DFT code, 2 runs (10 to 22 atoms): 8 to 10 s each on 16 vCPUs (AMD EPYC).", "HSE06 band edges of a bulk crystal in our DFT code (10 atoms): 13 s on 16 vCPUs (AMD EPYC).", "HSE06 band edges of a bulk crystal in our DFT code (22 atoms): 15 s on 60 vCPUs (Intel Xeon).", "r²SCAN+rVV10 relaxation of a slab in our DFT code, 3 runs (110 to 250 atoms): 100 to 1,191 s each on 16 vCPUs (AMD EPYC).", "r²SCAN+rVV10 single point of a slab in our DFT code, 3 runs (110 to 250 atoms): 99 to 784 s each on 16 vCPUs (AMD EPYC)."]}